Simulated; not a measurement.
{"property": "nucleation of a metal on a surface: a small cluster, flat against heaped", "metal": "Ti", "atoms": 5, "substrate": "α-cristobalite SiO₂(101) with 4.9 single silanols per nm²", "series": ["Ti clusters on α-cristobalite SiO₂(101) with 4.9 single silanols per nm², by the number of atoms", "Clusters of 5 atoms on α-cristobalite SiO₂(101) with 4.9 single silanols per nm², by the metal", "Clusters of 5 Ti atoms, by the substrate"], "slab": "The slab was cut from the bulk crystal, with two sheets of tetrahedra. Its lowest layers are held at the bulk's places, and their cut bonds are capped with H. Its top was annealed with the learned potential PET-MAD-S 1.6, and r²SCAN+rVV10 then chose among several forms. Its cell has 112 atoms.", "method": "Plane-wave PAW DFT, with a dipole correction, a 2×2 k-mesh and 0.03 eV of Gaussian smearing, from which the energies are extrapolated to none. r²SCAN+rVV10 (cutoff 570 eV) chose the structures. PBEsol (510 eV) and rev-vdW-DF2 (510 eV) relaxed those again wherever they give a value, with no wider search. All are on r²SCAN+rVV10's lattice. In the DFT code each final energy had a search for lower electronic states with collinear spins, which doesn't try every magnetic order. There is no spin–orbit, zero-point or thermal term, and no vibrations were calculated. The free atom is in each method's lowest state, which needn't be the real atom's.", "search": "The learned potentials PET-MAD-S v1.6.0 and PET-OMat-S v1.0.0 (with D3) and a third one relaxed 610 random, grown and altered starts, some of them as deep as the lone adatom, and any that split or came within 4.3 Å of its periodic image was dropped. r²SCAN+rVV10 at 450 eV on a 1×1 k-mesh shifted off Γ began to relax 48 of their low structures, and went on with 9, of which 5 had the full settings. A potential also chose some of the relaxations' steps, but every structure here ends on DFT's own forces (at most 0.06 eV/Å, or 0.08 in the other relaxed methods).", "definitions": "A cluster is heaped if an atom sits on top of others, or stands over 1.2 Å above one and clearly further from the slab, so an upright one counts. Any other is called flat, and can be tilted, puckered or even three-dimensional. Either may be a saddle. One under which a bond of the slab has parted counts apart, as reacted. Reactions, alloying and defects weren't searched for. But for their difference, the energies are of the lower of flat and heaped, and a positive binding is a gain.", "known_errors": "This method missed our own marks against measurements. In r²SCAN+rVV10, dimers' binding on metals had a median error of 47% (0.09 eV; always guessing the measured median gives 34%), too strong in 6 of 14, with the right sign in 10 of 11 changes over 0.1 eV. Lone atoms' binding, nearly all on metals, had a median error of 26% (0.53 eV; always guessing the measured median gives 15%), too strong in 21 of 26, with the right sign in 48 of 62 changes over 0.1 eV. Whether the flat cluster of six is the lower gave the observed wetting in 50 of 59 pairs, and wrongly said 'wets' in 9 and 'does not wet' in 0, while guessing that metals alone are wetted gets 50. No nitride, silica or passivated face was among these. A search of twice the effort from another seed, on 25 random pairs of this sort, ended over 0.1 eV lower for 8 of 129 structures and as much higher for 1 (by at most 1.2 eV, or 11% of that one's binding against free atoms). It found 6 forms that the first hadn't, and missed 3. With a denser mesh (and a metal one layer thicker) or a wider sheet, the binding per atom of 12 clusters of four against free atoms moved by at most 0.09 eV (2%). Heaped less flat moved by at most 0.11 eV (10% of its mean size), but for one case whose new search missed the lowest heap, by 2.0 eV.", "doubts": ["Some of these results are doubtful; see the notes after them."], "note": "Its flat form's atoms differ in height by 1.7 Å, so that form isn't a level layer.", "energies_eV": {"heaped less flat, for the whole cluster (positive if flat is lower)": {"r²SCAN+rVV10": -0.68}, "binding per atom, against lone adatoms": {"r²SCAN+rVV10": 1.87, "PBEsol": 2.41, "rev-vdW-DF2": 2.13}, "binding of the last atom, against a lone adatom": {"r²SCAN+rVV10": 2.8, "PBEsol": 3.5, "rev-vdW-DF2": 3.02}, "energy per atom over the bulk metal": {"r²SCAN+rVV10": 2.06, "PBEsol": 2.07, "rev-vdW-DF2": 2.03}, "binding per atom, against free atoms": {"r²SCAN+rVV10": 2.82, "PBEsol": 3.76, "rev-vdW-DF2": 3.36}, "binding against two clusters, of 3 and 2 atoms": {"r²SCAN+rVV10": 2.65, "PBEsol": 2.85, "rev-vdW-DF2": 2.56}}, "agreement_on_the_sign": {"binding per atom, against lone adatoms": "all 3 methods agree"}, "changes_of_form": ["In PBEsol the flat cluster reacted with the surface.", "In rev-vdW-DF2 the flat cluster reacted with the surface."], "reacted_over_the_lowest_intact_in_r²SCAN+rVV10_eV": -8.58, "structures_in_r²SCAN+rVV10": {"surface_cell_ang": [[12.86, 0.0], [-2.05, 12.69]], "flat": {"shape": "three-dimensional", "raised_atoms": 0, "distances_between_neighbours_ang": [2.43, 2.45, 2.62, 2.62, 2.71, 2.74, 3.13, 3.21], "each_atom's_nearest_in_the_slab_ang": ["O 2.01", "O 2.22, Si 2.54", "O 2.06, O 2.27", "O 2.19, O 2.21", "O 2.35"], "heights_over_the_clean_slab's_highest_atom_but_H_ang": [0.62, 1.43, 0.88, -0.26, 1.31], "largest_move_of_a_slab_atom_but_H_ang": 1.4, "bader_charge_e": 2.62, "atoms'_Hirshfeld_moments_muB": [-1.1, -0.6, 1.9, 1.3, 2.1], "moment_of_the_cell_muB": 4.0, "highest_filled_and_lowest_empty_level_on_the_mesh_from_the_vacuum_eV": [-3.05, -2.37], "binding_within_the_cluster_lifted_off_and_frozen_eV": 8.56, "binding_of_that_frozen_cluster_to_the_slab_eV": 4.83, "distance_to_its_periodic_image_ang": 8.1, "atoms_from_its_middle_ang": ["Ti 2.13 -0.61 -0.18", "Ti -0.04 -1.32 0.63", "Ti -2.59 -0.47 0.08", "Ti -0.56 0.72 -1.05", "Ti 1.07 1.68 0.51"], "nearest_slab_atoms_ang": ["O 2.23 -0.74 -2.18", "O -4.22 0.37 -0.87", "O -1.59 2.29 -2.17", "O -0.45 -0.74 -2.70", "O -0.56 -2.90 -0.85", "O -3.01 -2.42 -1.02", "O 2.21 3.19 -0.88", "Si 0.59 -1.77 -1.78", "H -2.05 -2.75 -0.89", "Si -3.04 1.19 -1.91", "H -0.19 -3.80 -0.81", "H 3.14 3.35 -0.67", "H -5.19 0.34 -0.97", "O 1.64 1.75 -3.06", "Si 2.60 0.44 -3.20", "O -2.89 0.24 -3.28", "Si -1.77 -0.84 -3.66"]}, "heaped": {"shape": "three-dimensional", "raised_atoms": 1, "distances_between_neighbours_ang": [2.43, 2.51, 2.57, 2.6, 2.66, 2.74, 2.74, 2.8, 2.97], "each_atom's_nearest_in_the_slab_ang": ["O 2.12", "O 2.03, O 2.30", "O 2.16, O 2.19", "O 2.14", "O 4.14"], "heights_over_the_clean_slab's_highest_atom_but_H_ang": [1.35, 0.86, -0.23, 0.77, 2.33], "largest_move_of_a_slab_atom_but_H_ang": 1.43, "bader_charge_e": 2.47, "atoms'_Hirshfeld_moments_muB": [0.5, -1.5, 0.5, 1.2, 1.3], "moment_of_the_cell_muB": 2.0, "highest_filled_and_lowest_empty_level_on_the_mesh_from_the_vacuum_eV": [-3.11, -2.34], "binding_within_the_cluster_lifted_off_and_frozen_eV": 9.94, "binding_of_that_frozen_cluster_to_the_slab_eV": 4.13, "distance_to_its_periodic_image_ang": 8.5, "atoms_from_its_middle_ang": ["Ti 0.22 -1.42 0.33", "Ti -2.23 -0.31 -0.15", "Ti -0.18 0.86 -1.25", "Ti 2.13 -0.02 -0.24", "Ti 0.06 0.89 1.31"], "nearest_slab_atoms_ang": ["O -3.79 0.50 -1.18", "O -0.05 -2.80 -1.25", "O 2.62 -0.43 -2.29", "O -1.08 2.50 -2.33", "O 0.03 -0.53 -2.93", "O -2.56 -2.31 -1.25", "Si 1.13 -1.52 -2.07", "H -1.61 -2.62 -1.17", "Si -2.57 1.37 -2.14", "H 0.32 -3.70 -1.26", "H -4.76 0.61 -1.19", "O -2.39 0.48 -3.56", "Si -1.28 -0.63 -3.90", "O 2.13 1.98 -3.22", "Si 3.07 0.66 -3.39"]}, "reacted": {"shape": "three-dimensional", "distances_between_neighbours_ang": [2.54, 2.54, 2.58, 2.59, 2.65, 2.87], "each_atom's_nearest_in_the_slab_ang": ["H 1.90, H 1.97, H 1.98, O 2.05", "H 1.96, O 1.96, H 2.01", "H 1.90, O 2.03, O 2.20", "H 1.90, H 1.92, H 1.92, O 2.19, O 2.20", "H 1.86, O 1.90, O 1.96"], "heights_over_the_clean_slab's_highest_atom_but_H_ang": [1.53, 1.67, 0.47, 1.17, 0.58], "slab_bonds_parted": {"H–O": 4}, "largest_move_of_a_slab_atom_but_H_ang": 0.39, "bader_charge_e": 5.75, "atoms'_Hirshfeld_moments_muB": [1.4, -0.5, 1.2, 1.4, 1.9], "moment_of_the_cell_muB": 6.0, "highest_filled_and_lowest_empty_level_on_the_mesh_from_the_vacuum_eV": [-3.35, -2.56], "distance_to_its_periodic_image_ang": 8.4, "atoms_from_its_middle_ang": ["Ti 0.13 -1.81 0.44", "Ti 1.40 0.39 0.58", "Ti 2.55 -1.54 -0.61", "Ti -1.13 0.41 0.09", "Ti -2.95 2.55 -0.50"], "nearest_slab_atoms_ang": ["H -2.12 1.79 0.98", "H -1.65 -1.42 -0.06", "O -3.15 4.37 -1.02", "H 1.93 -1.45 1.18", "H -0.14 -0.23 1.60", "O -2.67 0.84 -1.41", "O 0.57 1.42 -0.86", "O 0.91 -2.49 -1.32", "O 4.62 -2.10 -1.10", "O 3.27 -0.71 -2.72", "H 4.91 -3.02 -1.00", "Si 4.76 -1.36 -2.57", "H -5.55 4.05 -1.02", "Si -2.84 5.05 -2.43", "Si 0.72 -3.02 -2.83", "Si -2.87 0.21 -2.88", "Si 0.91 1.92 -2.35", "O -2.60 3.91 -3.59"]}}, "lone_adatom": {"binding_against_the_free_atom_eV": {"r²SCAN+rVV10": 0.95, "PBEsol": 1.34, "rev-vdW-DF2": 1.23}, "in_r²SCAN+rVV10": {"each_atom's_nearest_in_the_slab_ang": ["O 2.12, O 2.16"], "heights_over_the_clean_slab's_highest_atom_but_H_ang": [0.7], "largest_move_of_a_slab_atom_but_H_ang": 0.46, "bader_charge_e": 0.42, "atoms'_Hirshfeld_moments_muB": [1.9], "moment_of_the_cell_muB": 2.0, "highest_filled_and_lowest_empty_level_on_the_mesh_from_the_vacuum_eV": [-3.08, -2.03]}}, "free_atom's_unpaired_electrons": {"r²SCAN+rVV10": 4.0, "PBEsol": 4.0, "rev-vdW-DF2": 3.5, "HSE06+D3(BJ)": 2.0}, "bulk_metal_cohesive_energy_eV": {"r²SCAN+rVV10": 4.88, "PBEsol": 5.82, "rev-vdW-DF2": 5.38}, "clean_slab_in_r²SCAN+rVV10": {"band_edges_from_the_vacuum_on_a_2x2_mesh_through_Gamma_eV": [-8.31, -1.59]}, "other_runs": "Those of the lone adatom, the clean slab and the other references are in this pair's record of two atoms, and each smaller cluster's in its own.", "notes_on_the_results": {"doubts": ["Under the flat cluster of 4, a slab atom over 4.5 Å away moved by 1.7 Å, so its energy may include a change of the surface itself.", "Under the heaped cluster of 4, a slab atom over 4.5 Å away moved by 1.0 Å, so its energy may include a change of the surface itself.", "Under the flat cluster, a slab atom over 4.5 Å away moved by 1.8 Å, so its energy may include a change of the surface itself.", "Under the heaped cluster, a slab atom over 4.5 Å away moved by 1.7 Å, so its energy may include a change of the surface itself.", "With 2, 3, 4 and 5 Ti a reacted structure lies lower in r²SCAN+rVV10, so the intact ones that the energies use are only metastable.", "The program questioned the state or energy of the flat cluster in rev-vdW-DF2 (reoriented_spins)."]}, "run_times": ["relaxations with a learned potential, and not DFT, 5 runs (117 atoms): 1 to 46 s each on one shared H100.", "search for a cluster's structures on the learned potential PET-MAD-S v1.6.0 (117 atoms): 1,420 s on 8 vCPUs (Intel Xeon).", "search for a cluster's structures on the learned potential PET-OMat-S v1.0.0 (117 atoms): 1,603 s on 8 vCPUs (Intel Xeon).", "r²SCAN+rVV10 points of a first look at a cluster, in the DFT code, 6 runs (117 atoms): 187 to 614 s each on 8 vCPUs (AMD EPYC, AMD EPYC 9755, Intel Xeon).", "r²SCAN+rVV10 points of a first look at a cluster (first steps chosen on PET-OMat-S v1.0.0, corrected to them), in the DFT code, 14 runs (117 atoms): 198 to 1,171 s each on 8 vCPUs (AMD EPYC, Intel Xeon).", "r²SCAN+rVV10 points of a first look at a cluster (first steps chosen on PET-MAD-S v1.6.0, corrected to them), in the DFT code, 9 runs (117 atoms): 237 to 1,217 s each on 8 vCPUs (AMD EPYC, Intel Xeon).", "r²SCAN+rVV10 points that relax a cluster (first steps chosen on PET-OMat-S v1.0.0, corrected to them), in the DFT code, 2 runs (117 atoms): 563 to 710 s each on 8 vCPUs (AMD EPYC).", "r²SCAN+rVV10 points that relax a cluster (first steps chosen on PET-MAD-S v1.6.0, corrected to them), in the DFT code, 3 runs (117 atoms): 227 to 925 s each on 8 vCPUs (AMD EPYC, Intel Xeon).", "r²SCAN+rVV10 points that relax a cluster, in the DFT code, 2 runs (117 atoms): 790 to 1,035 s each on 8 vCPUs (Intel Xeon).", "r²SCAN+rVV10 points that relax a cluster, with the search for lower states (first steps chosen on PET-OMat-S v1.0.0, corrected to them), in the DFT code, 2 runs (117 atoms): 2,162 to 3,122 s each on 16 vCPUs (AMD EPYC 9755, Intel Xeon).", "r²SCAN+rVV10 points that relax a cluster, with the search for lower states (first steps chosen on PET-MAD-S v1.6.0, corrected to them), in the DFT code, 2 runs (117 atoms): 2,186 to 3,415 s each on 16 vCPUs (AMD EPYC, Intel Xeon).", "search for a cluster's structures at the lone adatom's depth, on the learned potential PET-MAD-S v1.6.0, 3 runs (117 atoms): 402 to 571 s each on 16 vCPUs (AMD EPYC).", "search for a cluster's structures at the lone adatom's depth, on the learned potential PET-OMat-S v1.0.0, 3 runs (117 atoms): 346 to 364 s each on 16 vCPUs (AMD EPYC, Intel Xeon).", "r²SCAN+rVV10 points of a first look at a cluster (first steps chosen on PET-MAD-S v1.6.0, corrected to them), in the DFT code, 9 runs (117 atoms): 22 to 33 s each on one H100.", "r²SCAN+rVV10 points of a first look at a cluster (first steps chosen on PET-OMat-S v1.0.0, corrected to them), in the DFT code, 10 runs (117 atoms): 20 to 44 s each on one H100.", "r²SCAN+rVV10 points that relax a cluster (first steps chosen on PET-MAD-S v1.6.0, corrected to them), in the DFT code (117 atoms): 60 s on one H100.", "r²SCAN+rVV10 points that relax a cluster (first steps chosen on PET-OMat-S v1.0.0, corrected to them), in the DFT code (117 atoms): 36 s on one H100.", "r²SCAN+rVV10 points that relax a cluster, with the search for lower states (first steps chosen on PET-MAD-S v1.6.0, corrected to them), in the DFT code (117 atoms): 47 s on one H100.", "PBEsol points that relax a cluster, with the search for lower states (first steps chosen on PET-OMat-S v1.0.0, corrected to them), in the DFT code, 2 runs (117 atoms): 418 to 816 s each on 16 vCPUs (AMD EPYC, AMD EPYC 9755).", "PBEsol points that relax a cluster, with the search for lower states, in the DFT code (117 atoms): 1,627 s on 16 vCPUs (AMD EPYC 9755).", "rev-vdW-DF2 points that relax a cluster, with the search for lower states (first steps chosen on PET-OMat-S v1.0.0, corrected to them), in the DFT code, 2 runs (117 atoms): 285 to 1,884 s each on 16 vCPUs (AMD EPYC, Intel Xeon).", "r²SCAN+rVV10 single points of a cluster lifted off its slab, with the search for lower states, in the DFT code, 2 runs (5 atoms): 704 to 1,559 s each on 8 vCPUs (AMD EPYC, AMD EPYC 9755)."]}